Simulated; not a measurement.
{"series": "Selective deposition: Hf(NMe₂)₄ [tetrakis(dimethylamido)hafnium] on a layer of pyridine on each surface", "what_changes": "the surface", "about": "These values are gathered from the members' own records, and the series may have further members that aren't given here. A pair of members is compared in the methods that have both. The methods disagree on it if two put it in opposite orders, each by more than any stated margin, and it's otherwise too close to tell if one is within that margin. Signs are counted likewise. A percentage is null where the mean size is within the margin. Agreement between methods doesn't show that they're right.", "quantities": [{"quantity": "the whole precursor's adsorption energy on the full layer, in eV", "methods_and_checks": ["Plane-wave PAW DFT on slabs in the DFT code. Learned potentials proposed the structures, r²SCAN+rVV10 converged them, and any other method is a single point on those. Energies have no zero-point terms. Each member has the fastest of its searched reactions, by transition-state theory at 250 °C and 10 Pa, so the sort can change along the series. A product can fall back until its by-product leaves, or until a further step uses it up, which is assumed to take a second. An H atom that splits off an arriving molecule on a metal is assumed not to return. The layer is one packing in a small periodic cell, on an ideal slab, and a missing molecule repeats in every cell. A real layer has a range of gaps, and boundaries and dirt, and can spread aside to make room. A co-reactant can also change it, as by hydrolysing a silane's remaining ligands. So these numbers don't say whether a real film grows. No barrier in a layer has been checked against a measurement. Forty cases on layers were searched again, from another seed and with twice the effort. In r²SCAN+rVV10, 76 bound states moved by 0.06 eV on average (5% of the binding), and three were lower by 0.2 to 0.9 eV. 126 reactions' tops moved by 0.15 eV (13% of their mean distance from the gas's level): 12 were lower by 0.2 to 1.3 eV, and 14 higher by 0.2 to 1.0. So the fastest rate at 250 °C moved over a hundredfold on 17 of 75 faces. Both searches share their potentials and their rules for sites, and can miss the same path. These are calculated steps on ideal slabs, and no forecast of whether or where a film grows, even where the methods agree. A rule that we built on such steps called 22 of 50 published cases of selective deposition rightly (44%), where always saying “no selectivity” gets 25."], "members": [{"member": "a disordered RuO₂ layer on Ru(0001), with 3.8 OH per nm² (a model of ruthenium's native oxide)", "r²SCAN+rVV10": -1.63, "rev-vdW-DF2": -1.24, "optB88-vdW": -1.72}, {"member": "amorphous MoO₃ with 4.1 OH per nm² (a model of molybdenum's native oxide)", "r²SCAN+rVV10": -1.04, "rev-vdW-DF2": -0.92, "optB88-vdW": -1.32, "HSE06-D3(BJ)": -1.04}, {"member": "amorphous TiO₂ with 4.1 OH per nm²", "r²SCAN+rVV10": -1.87, "rev-vdW-DF2": -1.44, "optB88-vdW": -1.9, "HSE06-D3(BJ)": -1.84}, {"member": "bare C54-TiSi₂(001)", "r²SCAN+rVV10": -0.74, "rev-vdW-DF2": -0.6, "optB88-vdW": -0.93}, {"member": "bare Cu(111)", "r²SCAN+rVV10": -0.65, "rev-vdW-DF2": -0.55, "optB88-vdW": -0.82}, {"member": "bare Mo(110)", "r²SCAN+rVV10": -0.7, "rev-vdW-DF2": -0.6, "optB88-vdW": -0.88}, {"member": "bare Pt(111)", "r²SCAN+rVV10": -0.71, "rev-vdW-DF2": -0.58, "optB88-vdW": -0.87}, {"member": "bare Ru(0001)", "r²SCAN+rVV10": -0.69, "rev-vdW-DF2": -0.57, "optB88-vdW": -0.84}, {"member": "bare cubic TaN(100), distorted", "note": "Our TaN(100) has only three planes, which may be too few. ", "r²SCAN+rVV10": -0.64, "rev-vdW-DF2": -0.55, "optB88-vdW": -0.81}]}, {"quantity": "the energy of the fastest reaction's top on the full layer, from the reactants, in eV", "methods_and_checks": ["Plane-wave PAW DFT on slabs in the DFT code. Learned potentials proposed the structures, r²SCAN+rVV10 converged them, and any other method is a single point on those. Energies have no zero-point terms. Each member has the fastest of its searched reactions, by transition-state theory at 250 °C and 10 Pa, so the sort can change along the series. A product can fall back until its by-product leaves, or until a further step uses it up, which is assumed to take a second. An H atom that splits off an arriving molecule on a metal is assumed not to return. The layer is one packing in a small periodic cell, on an ideal slab, and a missing molecule repeats in every cell. A real layer has a range of gaps, and boundaries and dirt, and can spread aside to make room. A co-reactant can also change it, as by hydrolysing a silane's remaining ligands. So these numbers don't say whether a real film grows. No barrier in a layer has been checked against a measurement. Forty cases on layers were searched again, from another seed and with twice the effort. In r²SCAN+rVV10, 76 bound states moved by 0.06 eV on average (5% of the binding), and three were lower by 0.2 to 0.9 eV. 126 reactions' tops moved by 0.15 eV (13% of their mean distance from the gas's level): 12 were lower by 0.2 to 1.3 eV, and 14 higher by 0.2 to 1.0. So the fastest rate at 250 °C moved over a hundredfold on 17 of 75 faces. Both searches share their potentials and their rules for sites, and can miss the same path. These are calculated steps on ideal slabs, and no forecast of whether or where a film grows, even where the methods agree. A rule that we built on such steps called 22 of 50 published cases of selective deposition rightly (44%), where always saying “no selectivity” gets 25."], "members": [{"member": "a disordered RuO₂ layer on Ru(0001), with 3.8 OH per nm² (a model of ruthenium's native oxide)", "note": "O–H* + Hf(NMe₂)₄ → O–Hf(NMe₂)₃* + HNMe₂.", "r²SCAN+rVV10": -1.65, "rev-vdW-DF2": -1.19, "optB88-vdW": -1.68}, {"member": "amorphous MoO₃ with 4.1 OH per nm² (a model of molybdenum's native oxide)", "note": "O–H* + Hf(NMe₂)₄ → O–Hf(NMe₂)₃* + HNMe₂. It's taken to have no barrier, which DFT didn't test. Somewhere on its path other bonds changed too, or an inhibitor was pushed up."}, {"member": "amorphous TiO₂ with 4.1 OH per nm²", "note": "O–H* + Hf(NMe₂)₄ → O–Hf(NMe₂)₃* + HNMe₂. Its top is a constrained structure, and no saddle. Somewhere on its path other bonds changed too, or an inhibitor was pushed up.", "r²SCAN+rVV10": -1.35, "optB88-vdW": -1.26, "HSE06-D3(BJ)": -1.33}, {"member": "bare C54-TiSi₂(001)", "note": "Hf(NMe₂)₄ → C₈H₂₃HfN₄* + H*, by C–H scission. Somewhere on its path other bonds changed too, or an inhibitor was pushed up.", "r²SCAN+rVV10": 1.79, "rev-vdW-DF2": 1.76, "optB88-vdW": 1.47}, {"member": "bare Cu(111)", "note": "Hf(NMe₂)₄ → C₈H₂₃HfN₄* + H*, by C–H scission. Its product has a HfC₈H₂₃N₄ with no bond to the face or the layer. Whether that would stay wasn't calculated. Somewhere on its path inhibitors have moved across the face, with no barrier calculated for that.", "r²SCAN+rVV10": 1.92, "rev-vdW-DF2": 2.19, "optB88-vdW": 1.88}, {"member": "bare Mo(110)", "note": "Hf(NMe₂)₄ → C₈H₂₃HfN₄* + H*, by C–H scission. Its product has a HfC₈H₂₃N₄ with no bond to the face or the layer. Whether that would stay wasn't calculated.", "r²SCAN+rVV10": 1.46, "rev-vdW-DF2": 1.63, "optB88-vdW": 1.38}, {"member": "bare Pt(111)", "note": "Hf(NMe₂)₄ → C₈H₂₃HfN₄* + H*, by C–H scission. It rises to its products. Its product has a HfC₈H₂₃N₄ with no bond to the face or the layer. Whether that would stay wasn't calculated. Somewhere on its path inhibitors have moved across the face, with no barrier calculated for that."}, {"member": "bare Ru(0001)", "note": "Hf(NMe₂)₄ → C₈H₂₃HfN₄* + H*, by C–H scission. Its top is a constrained structure, and no saddle.", "r²SCAN+rVV10": 2.69, "rev-vdW-DF2": 2.86, "optB88-vdW": 2.61}, {"member": "bare cubic TaN(100), distorted", "note": "Hf(NMe₂)₄ → C₈H₂₃HfN₄* + H*, by C–H scission, on the face's metal atoms. Its top is a constrained structure, and no saddle. Somewhere on its path other bonds changed too, or an inhibitor was pushed up. Our TaN(100) has only three planes, which may be too few. ", "r²SCAN+rVV10": 4.21, "rev-vdW-DF2": 4.47, "optB88-vdW": 4.15}]}, {"quantity": "the whole precursor's adsorption energy on the layer with one molecule missing, in eV", "methods_and_checks": ["Plane-wave PAW DFT on slabs in the DFT code. Learned potentials proposed the structures, r²SCAN+rVV10 converged them, and any other method is a single point on those. Energies have no zero-point terms. Each member has the fastest of its searched reactions, by transition-state theory at 250 °C and 10 Pa, so the sort can change along the series. A product can fall back until its by-product leaves, or until a further step uses it up, which is assumed to take a second. An H atom that splits off an arriving molecule on a metal is assumed not to return. The layer is one packing in a small periodic cell, on an ideal slab, and a missing molecule repeats in every cell. A real layer has a range of gaps, and boundaries and dirt, and can spread aside to make room. A co-reactant can also change it, as by hydrolysing a silane's remaining ligands. So these numbers don't say whether a real film grows. No barrier in a layer has been checked against a measurement. Forty cases on layers were searched again, from another seed and with twice the effort. In r²SCAN+rVV10, 76 bound states moved by 0.06 eV on average (5% of the binding), and three were lower by 0.2 to 0.9 eV. 126 reactions' tops moved by 0.15 eV (13% of their mean distance from the gas's level): 12 were lower by 0.2 to 1.3 eV, and 14 higher by 0.2 to 1.0. So the fastest rate at 250 °C moved over a hundredfold on 17 of 75 faces. Both searches share their potentials and their rules for sites, and can miss the same path. These are calculated steps on ideal slabs, and no forecast of whether or where a film grows, even where the methods agree. A rule that we built on such steps called 22 of 50 published cases of selective deposition rightly (44%), where always saying “no selectivity” gets 25."], "members": [{"member": "a disordered RuO₂ layer on Ru(0001), with 3.8 OH per nm² (a model of ruthenium's native oxide)", "r²SCAN+rVV10": -2.05, "rev-vdW-DF2": -1.7, "optB88-vdW": -2.14}, {"member": "amorphous MoO₃ with 4.1 OH per nm² (a model of molybdenum's native oxide)", "r²SCAN+rVV10": -1.38, "rev-vdW-DF2": -1.08, "optB88-vdW": -1.52, "HSE06-D3(BJ)": -0.91}, {"member": "amorphous TiO₂ with 4.1 OH per nm²", "r²SCAN+rVV10": -2.31, "rev-vdW-DF2": -1.79, "optB88-vdW": -2.25, "HSE06-D3(BJ)": -2.37}, {"member": "bare C54-TiSi₂(001)", "r²SCAN+rVV10": -0.95, "rev-vdW-DF2": -0.83, "optB88-vdW": -1.17}, {"member": "bare Cu(111)", "r²SCAN+rVV10": -0.98, "rev-vdW-DF2": -0.77, "optB88-vdW": -1.17}, {"member": "bare Mo(110)", "r²SCAN+rVV10": -0.72, "rev-vdW-DF2": -0.54, "optB88-vdW": -0.8}, {"member": "bare Pt(111)", "r²SCAN+rVV10": -0.98, "rev-vdW-DF2": -0.67, "optB88-vdW": -1.07}, {"member": "bare Ru(0001)", "r²SCAN+rVV10": -0.72, "rev-vdW-DF2": -0.58}, {"member": "bare cubic TaN(100), distorted", "note": "Our TaN(100) has only three planes, which may be too few. ", "r²SCAN+rVV10": -0.65, "rev-vdW-DF2": -0.55, "optB88-vdW": -0.81}]}, {"quantity": "the energy of the fastest reaction's top on the layer with one molecule missing, from the reactants, in eV", "methods_and_checks": ["Plane-wave PAW DFT on slabs in the DFT code. Learned potentials proposed the structures, r²SCAN+rVV10 converged them, and any other method is a single point on those. Energies have no zero-point terms. Each member has the fastest of its searched reactions, by transition-state theory at 250 °C and 10 Pa, so the sort can change along the series. A product can fall back until its by-product leaves, or until a further step uses it up, which is assumed to take a second. An H atom that splits off an arriving molecule on a metal is assumed not to return. The layer is one packing in a small periodic cell, on an ideal slab, and a missing molecule repeats in every cell. A real layer has a range of gaps, and boundaries and dirt, and can spread aside to make room. A co-reactant can also change it, as by hydrolysing a silane's remaining ligands. So these numbers don't say whether a real film grows. No barrier in a layer has been checked against a measurement. Forty cases on layers were searched again, from another seed and with twice the effort. In r²SCAN+rVV10, 76 bound states moved by 0.06 eV on average (5% of the binding), and three were lower by 0.2 to 0.9 eV. 126 reactions' tops moved by 0.15 eV (13% of their mean distance from the gas's level): 12 were lower by 0.2 to 1.3 eV, and 14 higher by 0.2 to 1.0. So the fastest rate at 250 °C moved over a hundredfold on 17 of 75 faces. Both searches share their potentials and their rules for sites, and can miss the same path. These are calculated steps on ideal slabs, and no forecast of whether or where a film grows, even where the methods agree. A rule that we built on such steps called 22 of 50 published cases of selective deposition rightly (44%), where always saying “no selectivity” gets 25."], "members": [{"member": "a disordered RuO₂ layer on Ru(0001), with 3.8 OH per nm² (a model of ruthenium's native oxide)", "note": "O–H* + Hf(NMe₂)₄ → O–Hf(NMe₂)₃* + HNMe₂. Its top is a constrained structure, and no saddle.", "r²SCAN+rVV10": -2.92, "rev-vdW-DF2": -2.43, "optB88-vdW": -2.92}, {"member": "amorphous MoO₃ with 4.1 OH per nm² (a model of molybdenum's native oxide)", "note": "O–H* + Hf(NMe₂)₄ → O–Hf(NMe₂)₃* + HNMe₂. It's taken to have no barrier, which DFT didn't test."}, {"member": "amorphous TiO₂ with 4.1 OH per nm²", "note": "O–H* + Hf(NMe₂)₄ → O–Hf(NMe₂)₃* + HNMe₂. Its top is a constrained structure, and no saddle.", "r²SCAN+rVV10": -2.27, "rev-vdW-DF2": -1.82, "optB88-vdW": -2.24, "HSE06-D3(BJ)": -2.3}, {"member": "bare C54-TiSi₂(001)", "note": "Hf(NMe₂)₄ → C₈H₂₃HfN₄* + H*, by C–H scission. Its top is a constrained structure, and no saddle. The single point of the reaction's top lies 0.12 eV below the run that made its structure, so the two are probably in different electronic states.", "rev-vdW-DF2": 1.0, "optB88-vdW": 0.66}, {"member": "bare Cu(111)", "note": "Hf(NMe₂)₄ → C₈H₂₃HfN₄* + H*, by C–H scission. Its top is a constrained structure, and no saddle. Its product has a HfC₈H₂₃N₄ with no bond to the face or the layer. Whether that would stay wasn't calculated.", "r²SCAN+rVV10": 0.41, "rev-vdW-DF2": 0.65, "optB88-vdW": 0.32}, {"member": "bare Mo(110)", "note": "Hf(NMe₂)₄ → C₈H₂₃HfN₄* + H*, by C–H scission.", "r²SCAN+rVV10": 0.27, "rev-vdW-DF2": 0.42}, {"member": "bare Pt(111)", "note": "Hf(NMe₂)₄ → C₈H₂₃HfN₄* + H*, by C–H scission.", "r²SCAN+rVV10": -0.03, "rev-vdW-DF2": 0.31, "optB88-vdW": 0.04}, {"member": "bare Ru(0001)", "note": "Hf(NMe₂)₄ → C₈H₂₃HfN₄* + H*, by C–H scission.", "r²SCAN+rVV10": 0.53, "rev-vdW-DF2": 0.8, "optB88-vdW": 0.59}, {"member": "bare cubic TaN(100), distorted", "note": "Hf(NMe₂)₄ → C₈H₂₃HfN₄* + H*, by C–H scission, on the face's metal atoms. Our TaN(100) has only three planes, which may be too few. ", "r²SCAN+rVV10": 1.41, "rev-vdW-DF2": 1.61, "optB88-vdW": 1.22}]}]}